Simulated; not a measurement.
{"title": "He dissolved in WSi₂, between its sites and at its vacancies", "series": ["He in silicides, at vacancies", "He in silicides, between the sites", "Light impurities in WSi₂, at Si vacancies", "Light impurities in WSi₂, at W vacancies", "Light impurities in WSi₂, between the sites"], "method": "Plane-wave PAW DFT in VASP 6.6.1, in a neutral periodic cell of the ideal crystal, of fixed size, with no spin–orbit coupling. The supercells have no spin, though PBEsol tested the guest's main structures for a moment. The learned potentials PET-MAD-S 1.6 and PET-OMAD-S 1.0 proposed structures and shaped the optimiser's steps, and give none of the values. r²SCAN relaxed them with quicker settings: a coarse 2×2×2 k-mesh, a smearing of 0.2 eV, a cutoff of 400 eV, and softer PAW datasets, some with fewer semicore shells. Those also gave the guest's force constants, by central differences with the host held still. Its final energies are single points at 500 eV, with the recommended or harder datasets, on a 4×4×4 mesh in the coarse mesh's density (Harris's energy), extrapolated from a smearing of 0.1 eV to none. For those each structure was given any symmetry that it had within 0.1 Å, and stretched to those datasets' lattice, which was relaxed at 800 eV. r²SCAN+rVV10, PBEsol and RPBE gave single points at those structures on the coarse mesh, stretched to each one's own lattice (for r²SCAN+rVV10 only to first order, by the pressure), and take r²SCAN's correction for the mesh and its force constants. Each relaxed its own gases and elements.", "search": "Each potential relaxed the guest from starts all over the crystal and within 2.8 Å of each vacancy, and shook the lowest forms. Forms with a neighbour of another element in the vacancy, and the guest at that neighbour's site, were also sought. r²SCAN screened the unlike low ones by single points, and relaxed the likeliest. A lower form can be missed, and the guest meets no other defect or guest. Twenty random cases were searched again, harder and from another seed but with the same potentials. They gave no lower interstitial, and one trap that was 0.04 eV lower. ", "definitions": "A solution energy is that of putting one guest atom in the crystal, in the lowest form found, and is positive where that costs energy. It's static unless it has the zero-point energies, of the guest and the gas alone. At a vacancy the guest may take the empty site or lie beside it, and the removed atom joins its own pure element (diamond-cubic Si; body-centred cubic W), so those energies are lower in a crystal that is poor in that element, and the sites are not for one equilibrium. A binding energy is that gained when an interstitial guest meets a vacancy that is already there. A solubility is the guests per host atom in equilibrium with 1 bar of each named gas, for an ideal gas and guests that don't meet. Above about −2 it only says how far the guest's activity must fall for the solution to be dilute, and any compound that the guest forms with the host would cap it. Values at a temperature count the guest's own harmonic vibrations and its equivalent places, but not the host's vibrations, expansion, melting or changes of phase, which can be worth a decade or two. A relaxation volume is the defect's swelling of the crystal at a fixed shape: the rise in the cell's pressure times its volume, over the bulk modulus for an even scaling of the perfect crystal. A free crystal's can differ much where the crystal is anisotropic or its atoms shift under pressure, and a small one even in sign. The strain energy is roughly what the even swelling would release, and hasn't been taken off.", "known_errors": "We found no sound measurement for this sort of guest and host, so these values are unchecked. In tests, a still finer mesh moved solution and binding energies by up to 0.07 eV (6%) in eight cases, harder datasets at 600 eV by up to 0.04 eV (1%) in six, and a self-consistent density moved five solution energies by up to 0.03 eV (1%). Seventeen metals' vacancies were within 3% of a second program's. The fine mesh's own correction can be 0.6 eV (20 to 60%), so the other methods, which borrow it, aren't wholly independent. The cell's size wasn't tested. Relaxation volumes come from the coarse mesh, and were up to 12% off for five interstitials, and probably about 20% for copper's vacancy, though one doubtful test gave 50%.", "doubts": ["Some of these results are doubtful; see the notes after them."], "host": {"name": "WSi₂", "structure": "tetragonal MoSi₂ type", "space_group": "I4/mmm (139)", "r²SCAN lattice constants, Å": [3.213, 3.213, 7.805], "r²SCAN bulk modulus, under a uniform stretch with no relaxation, GPa": 238, "supercell": "192 sites, about 15 Å or more from their images", "formation energy, eV per atom": {"r²SCAN": -0.3, "r²SCAN+rVV10": -0.33, "PBEsol": -0.45, "RPBE": -0.31}, "r²SCAN mean Bader charges, e": {"W": 0.08, "Si": -0.04}}, "forms": {"as an interstitial": {"solution energy, eV": {"from He gas": {"static": {"r²SCAN": 5.84, "r²SCAN+rVV10": 5.83, "PBEsol": 5.38, "RPBE": 5.65}, "with zero-point energies": {"r²SCAN": 5.99, "r²SCAN+rVV10": 5.98, "PBEsol": 5.53, "RPBE": 5.8}}}, "agreement": "r²SCAN, r²SCAN+rVV10, PBEsol and RPBE put the static solution energy from He gas from 5.38 to 5.84 eV, a spread of 8% of r²SCAN's value.", "log₁₀ of the solubility in this form": {"under He": {"100 °C": {"r²SCAN": -86.8, "r²SCAN+rVV10": -86.6, "PBEsol": -80.6, "RPBE": -84.2}, "400 °C": {"r²SCAN": -51.1, "r²SCAN+rVV10": -51.0, "PBEsol": -47.7, "RPBE": -49.7}, "800 °C": {"r²SCAN": -34.6, "r²SCAN+rVV10": -34.6, "PBEsol": -32.5, "RPBE": -33.8}}}, "r²SCAN's lowest form": {"form": "The guest lies 1.74 Å from the nearest site, which is one of Si.", "guest's nearest atoms' distances, Å": {"Si": [1.89, 1.89, 1.89, 1.89]}, "guest's Bader charge, e": -0.28, "guest's Bader volume, Å³": 3.4, "quanta of the guest's vibrations, meV": [95, 100, 100], "relaxation volume, Å³": 7.3, "strain energy of the fixed cell, eV": 0.02, "atoms around the guest (x y z from it, Å)": "Si 0.00 -1.75 -0.72; Si 0.00 1.75 -0.72; Si 1.75 0.00 0.72; Si -1.75 0.00 0.72; W 0.00 -1.63 1.97; W 0.00 1.63 1.97; W 1.63 0.00 -1.97; W -1.63 0.00 -1.97"}}, "at the Si vacancy": {"lone vacancy's formation energy, eV": {"r²SCAN": 1.92, "r²SCAN+rVV10": 2.06, "PBEsol": 2.23, "RPBE": 1.74}, "solution energy, with the making of the vacancy, eV": {"from He gas": {"static": {"r²SCAN": 3.94, "r²SCAN+rVV10": 4.03, "PBEsol": 4.08, "RPBE": 3.81}, "with zero-point energies": {"r²SCAN": 4.04, "r²SCAN+rVV10": 4.14, "PBEsol": 4.18, "RPBE": 3.91}}}, "binding energy, eV": {"static": {"r²SCAN": 3.83, "r²SCAN+rVV10": 3.85, "PBEsol": 3.53, "RPBE": 3.58}, "with zero-point energies": {"r²SCAN": 3.87, "r²SCAN+rVV10": 3.9, "PBEsol": 3.58, "RPBE": 3.63}}, "agreement": "r²SCAN, r²SCAN+rVV10, PBEsol and RPBE put the static binding energy from 3.53 to 3.85 eV, a spread of 8% of r²SCAN's value.", "log₁₀ of the vacancies per host atom that would trap half of the guests": {"100 °C": {"r²SCAN": -52.6, "r²SCAN+rVV10": -52.9, "PBEsol": -48.7, "RPBE": -49.3}, "400 °C": {"r²SCAN": -29.4, "r²SCAN+rVV10": -29.6, "PBEsol": -27.2, "RPBE": -27.6}, "800 °C": {"r²SCAN": -18.7, "r²SCAN+rVV10": -18.8, "PBEsol": -17.3, "RPBE": -17.6}}, "in r²SCAN": {"form": "The guest is on a site of Si, 0.05 Å from its centre.", "guest's nearest atoms' distances, Å": {"Si": [2.44, 2.55, 2.55, 2.55, 2.55, 3.14, 3.14, 3.14, 3.14], "W": [2.68, 2.68, 2.68, 2.68, 2.77]}, "guest's Bader charge, e": -0.12, "guest's Bader volume, Å³": 4.8, "quanta of the guest's vibrations, meV": [58, 58, 86], "relaxation volume, Å³": 1.4, "strain energy of the fixed cell, eV": 0.0, "atoms around the guest (x y z from it, Å)": "Si 0.00 0.00 2.44; Si 1.53 -1.53 -1.36; Si 1.53 1.53 -1.36; Si -1.53 1.53 -1.36; Si -1.53 -1.53 -1.36; W 1.66 -1.66 1.29; W 1.66 1.66 1.29; W -1.66 -1.66 1.29; W -1.66 1.66 1.29; W 0.00 0.00 -2.77; Si 0.00 3.14 -0.05; Si 0.00 -3.14 -0.05; Si 3.14 0.00 -0.05; Si -3.14 0.00 -0.05"}}, "at the W vacancy": {"lone vacancy's formation energy, eV": {"r²SCAN": 3.23, "r²SCAN+rVV10": 3.31, "PBEsol": 3.13, "RPBE": 2.85}, "solution energy, with the making of the vacancy, eV": {"from He gas": {"static": {"r²SCAN": 4.59, "r²SCAN+rVV10": 4.63, "PBEsol": 4.31, "RPBE": 4.29}, "with zero-point energies": {"r²SCAN": 4.7, "r²SCAN+rVV10": 4.74, "PBEsol": 4.42, "RPBE": 4.4}}}, "binding energy, eV": {"static": {"r²SCAN": 4.48, "r²SCAN+rVV10": 4.51, "PBEsol": 4.2, "RPBE": 4.21}, "with zero-point energies": {"r²SCAN": 4.52, "r²SCAN+rVV10": 4.55, "PBEsol": 4.24, "RPBE": 4.25}}, "agreement": "r²SCAN, r²SCAN+rVV10, PBEsol and RPBE put the static binding energy from 4.20 to 4.51 eV, a spread of 7% of r²SCAN's value.", "log₁₀ of the vacancies per host atom that would trap half of the guests": {"100 °C": {"r²SCAN": -61.3, "r²SCAN+rVV10": -61.8, "PBEsol": -57.6, "RPBE": -57.7}, "400 °C": {"r²SCAN": -34.2, "r²SCAN+rVV10": -34.4, "PBEsol": -32.1, "RPBE": -32.2}, "800 °C": {"r²SCAN": -21.7, "r²SCAN+rVV10": -21.8, "PBEsol": -20.3, "RPBE": -20.4}}, "in r²SCAN": {"form": "The guest is on a site of W, 0.0 Å from its centre.", "guest's nearest atoms' distances, Å": {"Si": [2.57, 2.57, 2.57, 2.57, 2.57, 2.57, 2.57, 2.57, 2.62, 2.62], "W": [3.2, 3.2, 3.2, 3.2]}, "guest's Bader charge, e": -0.11, "guest's Bader volume, Å³": 4.9, "quanta of the guest's vibrations, meV": [69, 69, 79], "relaxation volume, Å³": 0.3, "strain energy of the fixed cell, eV": 0.0, "atoms around the guest (x y z from it, Å)": "Si 1.58 1.58 1.26; Si 1.58 -1.58 -1.26; Si 1.58 1.58 -1.26; Si 1.58 -1.58 1.26; Si -1.58 1.58 -1.26; Si -1.58 -1.58 1.26; Si -1.58 1.58 1.26; Si -1.58 -1.58 -1.26; Si 0.00 0.00 2.62; Si 0.00 0.00 -2.62; W 0.00 3.20 0.00; W 0.00 -3.20 0.00; W 3.20 0.00 0.00; W -3.20 0.00 0.00"}}}, "notes_on_the_results": {"doubts": ["Vacancies' energies converge slowly with the cell's size in MoSi₂ and WSi₂. "]}, "run_times": ["a perfect crystal, relaxed in r²SCAN in VASP, 4 runs (1 to 3 atoms): 74 to 657 s each on 32 vCPUs (AMD EPYC, Intel Xeon).", "a perfect crystal, relaxed in PBEsol in VASP, 3 runs (1 to 3 atoms): 35 to 256 s each on 32 vCPUs (AMD EPYC).", "a perfect crystal, relaxed in RPBE in VASP, 3 runs (1 to 3 atoms): 33 to 394 s each on 32 vCPUs (AMD EPYC, Intel Xeon).", "a perfect crystal, relaxed in r²SCAN+rVV10 in VASP, 3 runs (1 to 3 atoms): 73 to 430 s each on 32 vCPUs (AMD EPYC).", "a reference gas, relaxed in r²SCAN in VASP, with its vibrations (1 atoms): 48 s on 16 vCPUs (AMD EPYC).", "a reference gas, relaxed in PBEsol in VASP, with its vibrations (1 atoms): 33 s on 16 vCPUs (AMD EPYC).", "a reference gas, relaxed in RPBE in VASP, with its vibrations (1 atoms): 43 s on 16 vCPUs (AMD EPYC).", "a reference gas, relaxed in r²SCAN+rVV10 in VASP, with its vibrations (1 atoms): 65 s on 16 vCPUs (AMD EPYC).", "single points in r²SCAN and r²SCAN+rVV10 in VASP, with Bader charges by critic2, and r²SCAN's levels on the fine mesh, 9 runs (191 to 193 atoms): 6,140 to 13,645 s each on 32 vCPUs (AMD EPYC, Intel Xeon).", "a PBEsol single point in VASP, on the coarse mesh, 9 runs (191 to 193 atoms): 1,274 to 4,791 s each on 16 vCPUs (AMD EPYC, Intel Xeon).", "a RPBE single point in VASP, on the coarse mesh, 9 runs (191 to 193 atoms): 1,508 to 3,155 s each on 16 vCPUs (AMD EPYC, Intel Xeon).", "a search for forms and paths with the learned potential PET-MAD-S 1.6, which only proposes structures (193 atoms): 1,993 s on 8 vCPUs (AMD EPYC).", "a search for forms and paths with the learned potential PET-OMAD-S 1.0, which only proposes structures (193 atoms): 1,456 s on 8 vCPUs (AMD EPYC).", "the choice of the next runs, with any further paths from the learned potential PET-MAD-S 1.6, 9 runs: 2 to 3 s each on 4 vCPUs (AMD EPYC, Intel Xeon).", "a r²SCAN single point in VASP, to screen a proposed structure, 33 runs (191 to 193 atoms): 1,057 to 2,704 s each on 16 vCPUs (AMD EPYC, Intel Xeon).", "a r²SCAN relaxation in VASP, with the guest's force constants, 4 runs (192 to 193 atoms): 6,291 to 11,296 s each on 32 vCPUs (AMD EPYC).", "a r²SCAN search for a saddle in VASP, with the guest's force constants and a descent to its ends, 5 runs (193 atoms): 2,616 to 21,615 s each on 32 vCPUs (AMD EPYC, Intel Xeon).", "a r²SCAN search for a saddle in VASP, from an elastic band, with the guest's force constants and a descent to its ends (193 atoms): 23,986 s on 32 vCPUs (Intel Xeon).", "PBEsol single points in VASP, with and without spin, 4 runs (192 to 193 atoms): 3,765 to 5,998 s each on 16 vCPUs (AMD EPYC).", "a search for single sites' forms with the learned potential PET-MAD-S 1.6, which only proposes structures, 2 runs (191 atoms): 681 to 781 s each on 4 vCPUs (AMD EPYC).", "a search for single sites' forms with the learned potential PET-OMat-S 1.0, which only proposes structures, 2 runs (191 atoms): 426 to 678 s each on 4 vCPUs (AMD EPYC).", "a r²SCAN relaxation in VASP, 2 runs (191 atoms): 2,045 to 2,592 s each on 32 vCPUs (AMD EPYC).", "a search for the guest's forms at a vacancy with the learned potential PET-MAD-S 1.6, which only proposes structures, 4 runs (192 atoms): 480 to 779 s each on 8 vCPUs (AMD EPYC).", "a search for the guest's forms at a vacancy with the learned potential PET-OMAD-S 1.0, which only proposes structures, 2 runs (192 atoms): 261 to 273 s each on 8 vCPUs (AMD EPYC)."]}